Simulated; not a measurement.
{"material": "R3m InSe(0001) on P-3m1 AgScSe₂(0001)", "family": "junctions of semiconductors and insulators", "design": {"substrate": "AgScSe2", "film": "InSe R3m", "fit": 1}, "method": "One abrupt interface between two stoichiometric slabs in vacuum, at 0 K, with the film strained to the substrate. Indices are on the axes of each space group's standard setting. Each crystal was relaxed beforehand in r²SCAN+rVV10 in VASP. The learned potential PET-MAD ranked its faces and endings, and with D3 chose the arrangement, and but for magnetic metals and some other magnets set the film's thinning and inner displacements and each slab's far face, which DFT holds as they are. r²SCAN+rVV10 in our DFT code (PAW, 480 eV, dipole correction) relaxed up to 6 Å on each side of the interface, and the same atoms of each slab alone, for up to three pairs of endings. The values are those of the pair with the highest work of separation less the cost of its two cuts, which is the potential's less what the bare slabs gain in DFT. Band edges are those of the unstrained bulk crystals in HSE06, plus any spin–orbit shift from r²SCAN in VASP, lined up by the atoms' potentials in each slab's middle, and followed to the interface along any field there.", "check_against_measurements": {"summary": "The valence offsets were compared with published measurements on 103 pairs, whatever face was measured, and the conduction offsets on 40, many of them derived from measured gaps. They were 0.91 and 0.93 eV off (root mean square). Half of the valence offsets were within 0.38 eV, but 19 missed by over 1 eV, and the worst by 3.9 eV. Sorted afterwards, those with a face that is said to be made neutral by a partly filled plane, or with a warning of a field, did no better than predicting no change, and those with a gap of over 6 eV were about 1.2 eV off. The work and the dipole are unchecked. About a fifth of the library was added after this comparison: most of its magnets, ordered alloys and semimetals, every crystal of over 24 atoms, and those with Pr, Nd or a noble gas.", "properties": {"valence offset": {"bar": "missed, with a mean error in a change of 0.92 eV, against a bar of 0.35 and 1.76 for predicting no change", "least_change_taken_as_resolved": "0.95 eV"}, "conduction offset": {"bar": "missed, with a mean error in a change of 0.70 eV, against a bar of 0.35 and 1.42 for predicting no change", "least_change_taken_as_resolved": "0.95 eV"}}}, "known_limit": "Our DFT code often warns that a k-mesh, which is shifted off Γ, lacks the crystal's symmetry. For 107 bulk crystals with that warning, the HSE06 gaps were within 0.1 eV of VASP's. Its effect on the slabs is untested.", "warnings": ["Nothing tests how far the two crystals would react in time, or whether this interface could be grown. Other faces, endings or oxygen contents can give very different values."], "caution": "Some of these results are doubtful; see the notes after them.", "substrate": {"formula": "AgScSe2", "space_group": "P-3m1", "lattice_lengths_A": [3.885, 3.885, 6.591], "face": "(0001)", "cells_in_the_ending": 2, "outer_planes_before_relaxing": "Ag, Se₂ at 1.8 Å", "on_the_relaxed_bare_face": "each element's outermost atom lies at a depth of 0.0 Å for Ag, 1.3 Å for Se and 2.8 Å for Sc", "hse06_gap_eV": 1.35, "r2scan_rvv10_gap_without_spin_orbit_coupling_eV": 0.91, "spin_orbit_coupling_included": true, "bare_ionisation_energy_eV": 4.18, "bare_electron_affinity_eV": 2.82}, "film": {"formula": "InSe", "space_group": "R3m", "lattice_lengths_A": [4.022, 4.022, 25.297], "face": "(0001)", "cells_in_the_ending": 1, "outer_planes_before_relaxing": "Se, In at 1.3 Å", "on_the_relaxed_bare_face": "each element's outermost atom lies at a depth of 0.0 Å for Se and 1.3 Å for In", "note": "The lattice lengths are the unstrained crystal's, and the bare levels the strained film's.", "hse06_gap_eV": 1.12, "r2scan_rvv10_gap_without_spin_orbit_coupling_eV": 0.8, "spin_orbit_coupling_included": true, "bare_ionisation_energy_eV": 5.62, "bare_electron_affinity_eV": 4.49}, "fit": "2 cells of InSe(0001) on 2 of AgScSe₂(0001), with [1-210] along [2-1-10], in 26.1 Å² and 56 atoms; the film is strained by −3.4% and −3.4% in the plane and +2.3% along its normal", "values": {"valence_offset_eV": -1.5, "conduction_offset_eV": -1.73, "work_of_separation_J_per_m2": 0.56, "shortest_distance_across_A": 2.55, "interface_dipole_eV": -0.06, "alignment": "a broken gap (type III), with the lower conduction edge in InSe and the higher valence edge in AgScSe₂"}, "standard_errors": {"valence_offset_eV": 0.2, "conduction_offset_eV": 0.2, "interface_dipole_eV": 0.2}, "definitions": {"valence_offset_eV": "The film's valence edge less the substrate's.", "conduction_offset_eV": "The film's conduction edge less the substrate's.", "work_of_separation_J_per_m2": "The energy to part the interface into two relaxed slabs, with the film still strained.", "shortest_distance_across_A": "The shortest distance between an atom of the substrate and one of the film.", "interface_dipole_eV": "How far joining raises the film's levels against the substrate's, from where a common vacuum level puts them.", "standard_errors": "Rough allowances for tied endings, a field in a slab, charge in r²SCAN's bands or a semimetal's gap on the k-mesh. They aren't statistical, and leave out the method's own error."}, "search": ["the learned potential PET-MAD, with D3's dispersion, relaxed 32 placings, and has a work of separation of 0.72 J/m² for this one", "AgScSe₂(0001) is made neutral by a partly filled outer plane, and ends, before relaxing and in 2 cells of its face, in Ag, Se₂ at 1.8 Å", "InSe ends, before relaxing and in one cell of its face, in Se, In at 1.3 Å"], "other_endings": [], "bonding": "shortest distance across 2.55 Å (Se–Ag, the film's atom first); contacts within 1.17 times their covalent radii and 0.7 Å of both atoms' shortest: Se–Ag 3.8 per nm² at 2.55 Å", "structure": {"cell_A": [[-1.943, 3.365, 0.0], [-5.828, -3.365, 0.0], [0.0, 0.0, 64.0]], "symbols": "Ag Se Se Sc Sc Se Se Ag Ag Se Se Sc Sc Se Se Ag Ag Se Se Sc Sc Se Se Ag Ag Se Se Sc Sc Se Se Ag Se In In Se Se In In Se Se In In Se Se In In Se Se In In Se Se In In Se", "substrate_atoms": 32, "positions_from_the_learned_potential_A": [[-0.02, -0.0, 6.66], [-1.98, -1.13, 7.99], [-5.79, -1.09, 7.98], [-0.04, -0.02, 9.58], [-3.84, 0.03, 9.49], [-1.94, 1.12, 11.09], [-3.88, -2.24, 11.02], [0.0, 0.0, 12.82], [-3.89, 0.0, 12.82], [-3.89, 2.24, 14.58], [-5.83, -1.12, 14.58], [0.0, 0.0, 16.11], [-3.89, 0.0, 16.11], [-1.94, 1.12, 17.65], [-3.89, -2.24, 17.65], [0.0, 0.0, 19.41], [-3.89, 0.0, 19.41], [-3.89, 2.24, 21.17], [-5.83, -1.12, 21.17], [0.0, 0.0, 22.7], [-3.89, 0.0, 22.7], [-1.94, 1.12, 24.24], [-3.89, -2.24, 24.24], [0.0, 0.0, 26.0], [-3.89, 0.0, 26.0], [-3.88, 2.23, 27.7], [-5.84, -1.14, 27.76], [-1.98, 3.32, 29.32], [-3.85, 0.0, 29.25], [-1.93, 1.11, 30.79], [-5.85, 1.09, 30.77], [-3.87, -0.01, 32.23], [-5.91, -1.18, 57.34], [-5.91, 1.07, 56.0], [-3.97, -2.29, 53.22], [-2.03, -1.17, 51.88], [-5.91, 1.07, 48.72], [-3.96, -0.05, 47.38], [-3.97, -0.04, 44.6], [-3.97, -2.29, 43.25], [-3.96, -0.05, 40.09], [-3.96, 2.2, 38.78], [-6.0, -1.22, 35.96], [-3.97, -0.05, 34.76], [-3.97, 2.19, 57.34], [-2.02, 1.07, 56.0], [-2.03, 1.08, 53.22], [-5.91, -1.17, 51.88], [-2.02, 1.07, 48.72], [-2.02, 3.32, 47.38], [-0.08, -0.04, 44.6], [-2.03, 1.08, 43.25], [-2.02, 3.32, 40.09], [-5.91, -1.17, 38.75], [-3.87, 2.25, 36.01], [-0.08, -0.04, 34.51]], "relaxed_positions_A": [[-0.02, -0.0, 6.66], [-1.98, -1.13, 7.99], [-5.79, -1.09, 7.98], [-0.04, -0.02, 9.58], [-3.84, 0.03, 9.49], [-1.94, 1.12, 11.09], [-3.88, -2.24, 11.02], [0.0, 0.0, 12.82], [-3.89, 0.0, 12.82], [-3.89, 2.24, 14.58], [-5.83, -1.12, 14.58], [0.0, 0.0, 16.11], [-3.89, 0.0, 16.11], [-1.94, 1.12, 17.65], [-3.89, -2.24, 17.65], [0.0, 0.0, 19.41], [-3.89, 0.0, 19.41], [-3.89, 2.24, 21.17], [-5.83, -1.12, 21.17], [0.0, 0.0, 22.7], [-3.89, 0.0, 22.7], [-1.94, 1.12, 24.24], [-3.89, -2.24, 24.24], [0.0, 0.0, 26.0], [-3.89, 0.0, 26.0], [-3.88, 2.24, 27.71], [-5.84, -1.14, 27.78], [-1.98, 3.33, 29.33], [-3.86, 0.01, 29.24], [-1.92, 1.13, 30.83], [-5.85, 1.1, 30.81], [-3.85, 0.01, 32.21], [-5.91, -1.18, 57.36], [-5.91, 1.06, 56.01], [-3.97, -2.29, 53.23], [-2.03, -1.17, 51.89], [-5.91, 1.07, 48.73], [-3.97, -0.05, 47.39], [-3.97, -0.05, 44.61], [-3.97, -2.29, 43.26], [-3.97, -0.05, 40.11], [-3.96, 2.2, 38.78], [-6.0, -1.22, 35.96], [-3.98, -0.06, 34.75], [-3.97, 2.19, 57.36], [-2.03, 1.06, 56.01], [-2.03, 1.07, 53.23], [-5.92, -1.17, 51.89], [-2.03, 1.07, 48.73], [-2.03, 3.31, 47.39], [-0.09, -0.05, 44.61], [-2.03, 1.07, 43.26], [-2.03, 3.31, 40.11], [-5.92, -1.18, 38.75], [-3.9, 2.23, 36.01], [-0.09, -0.05, 34.53]], "largest_force_eV_per_A": 0.014}, "notes_on_the_results": {"warnings": ["AgScSe₂'s bare levels, and so the dipole, are those of its partly filled plane, and may be far from a real surface's. So may the line-up, where the crystals hardly bond.", "In r²SCAN's narrower gaps the two crystals' bands overlap, so charge that passes between them may make the offsets too small."]}, "run_times": ["structure search with the learned potential PET-MAD and D3 (56 atoms): 97 s on 16 vCPUs (AMD EPYC).", "r²SCAN+rVV10 potentials and edges of a bulk crystal in our DFT code, 2 runs (4 atoms): 3 to 8 s each on 16 vCPUs (AMD EPYC, Intel Xeon).", "HSE06 band edges of a bulk crystal in our DFT code, 2 runs (4 atoms): 13 to 14 s each on 16 vCPUs (AMD EPYC).", "r²SCAN+rVV10 relaxation of a slab in our DFT code, 3 runs (24 to 56 atoms): 29 to 171 s each on 16 vCPUs (AMD EPYC, Intel Xeon).", "r²SCAN+rVV10 single point of a slab in our DFT code, 3 runs (24 to 56 atoms): 28 to 63 s each on 16 vCPUs (AMD EPYC, Intel Xeon)."]}